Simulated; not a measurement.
{"material": "R-3 MgPSe₃(0001) on C2/c Nb₂O₅(100)", "family": "junctions of semiconductors and insulators", "design": {"substrate": "Nb2O5", "film": "MgPSe3", "fit": 1}, "method": "One abrupt interface between two stoichiometric slabs in vacuum, at 0 K, with the film strained to the substrate. Indices are on the axes of each space group's standard setting. Each crystal was relaxed beforehand in r²SCAN+rVV10 in VASP. The learned potential PET-MAD ranked its faces and endings, and with D3 chose the arrangement, and but for magnetic metals and some other magnets set the film's thinning and inner displacements and each slab's far face, which DFT holds as they are. r²SCAN+rVV10 in our DFT code (PAW, 480 eV, dipole correction) relaxed up to 6 Å on each side of the interface, and the same atoms of each slab alone, for up to three pairs of endings. The values are those of the pair with the highest work of separation less the cost of its two cuts, which is the potential's less what the bare slabs gain in DFT. Band edges are those of the unstrained bulk crystals in HSE06, plus any spin–orbit shift from r²SCAN in VASP, lined up by the atoms' potentials in each slab's middle, and followed to the interface along any field there.", "check_against_measurements": {"summary": "The valence offsets were compared with published measurements on 103 pairs, whatever face was measured, and the conduction offsets on 40, many of them derived from measured gaps. They were 0.91 and 0.93 eV off (root mean square). Half of the valence offsets were within 0.38 eV, but 19 missed by over 1 eV, and the worst by 3.9 eV. Sorted afterwards, those with a face that is said to be made neutral by a partly filled plane, or with a warning of a field, did no better than predicting no change, and those with a gap of over 6 eV were about 1.2 eV off. The work and the dipole are unchecked. About a fifth of the library was added after this comparison: most of its magnets, ordered alloys and semimetals, every crystal of over 24 atoms, and those with Pr, Nd or a noble gas.", "properties": {"valence offset": {"bar": "missed, with a mean error in a change of 0.92 eV, against a bar of 0.35 and 1.76 for predicting no change", "least_change_taken_as_resolved": "0.95 eV"}, "conduction offset": {"bar": "missed, with a mean error in a change of 0.70 eV, against a bar of 0.35 and 1.42 for predicting no change", "least_change_taken_as_resolved": "0.95 eV"}}}, "known_limit": "Our DFT code often warns that a k-mesh, which is shifted off Γ, lacks the crystal's symmetry. For 107 bulk crystals with that warning, the HSE06 gaps were within 0.1 eV of VASP's. Its effect on the slabs is untested.", "warnings": ["Nothing tests how far the two crystals would react in time, or whether this interface could be grown. Other faces, endings or oxygen contents can give very different values."], "caution": "Some of these results are doubtful; see the notes after them.", "substrate": {"formula": "Nb2O5", "space_group": "C2/c", "lattice_lengths_A": [12.77, 4.868, 5.545], "face": "(100)", "cells_in_the_ending": 1, "outer_planes_before_relaxing": "O₂, Nb₂ at 0.8 Å, O₂ at 1.2 Å, O₂ at 2.5 Å", "on_the_relaxed_bare_face": "each element's outermost atom lies at a depth of 0.0 Å for O and 0.8 Å for Nb", "hse06_gap_eV": 4.11, "r2scan_rvv10_gap_without_spin_orbit_coupling_eV": 3.09, "spin_orbit_coupling_included": true, "bare_ionisation_energy_eV": 8.77, "bare_electron_affinity_eV": 4.67}, "film": {"formula": "MgPSe3", "space_group": "R-3", "lattice_lengths_A": [6.392, 6.392, 20.19], "face": "(0001)", "cells_in_the_ending": 1, "outer_planes_before_relaxing": "Se₃, P at 0.6 Å, Mg₂ at 1.7 Å, P at 2.8 Å", "on_the_relaxed_bare_face": "each element's outermost atom lies at a depth of 0.0 Å for Se, 0.6 Å for P and 1.7 Å for Mg", "note": "The lattice lengths are the unstrained crystal's, and the bare levels the strained film's.", "hse06_gap_eV": 3.0, "r2scan_rvv10_gap_without_spin_orbit_coupling_eV": 2.45, "spin_orbit_coupling_included": true, "bare_ionisation_energy_eV": 6.63, "bare_electron_affinity_eV": 3.63}, "fit": "3 cells of MgPSe₃(0001) on 4 of Nb₂O₅(100), with [1-100] along [001], in 108.0 Å² and 258 atoms; the film is strained by +1.6% and +0.2% in the plane and −0.2% along its normal", "values": {"valence_offset_eV": 2.01, "conduction_offset_eV": 0.91, "work_of_separation_J_per_m2": 0.28, "shortest_distance_across_A": 3.01, "interface_dipole_eV": -0.13, "alignment": "staggered (type II), with the lower conduction edge in Nb₂O₅ and the higher valence edge in MgPSe₃"}, "standard_errors": {}, "definitions": {"valence_offset_eV": "The film's valence edge less the substrate's.", "conduction_offset_eV": "The film's conduction edge less the substrate's.", "work_of_separation_J_per_m2": "The energy to part the interface into two relaxed slabs, with the film still strained.", "shortest_distance_across_A": "The shortest distance between an atom of the substrate and one of the film.", "interface_dipole_eV": "How far joining raises the film's levels against the substrate's, from where a common vacuum level puts them."}, "search": ["the learned potential PET-MAD, with D3's dispersion, relaxed 32 placings, and has a work of separation of 0.29 J/m² for this one", "Nb₂O₅ ends, before relaxing and in one cell of its face, in O₂, Nb₂ at 0.8 Å, O₂ at 1.2 Å, O₂ at 2.5 Å", "MgPSe₃ ends, before relaxing and in one cell of its face, in Se₃, P at 0.6 Å, Mg₂ at 1.7 Å, P at 2.8 Å"], "other_endings": [], "bonding": "shortest distance across 3.01 Å (Se–O, the film's atom first); contacts within 1.17 times their covalent radii and 0.7 Å of both atoms' shortest: none", "structure": {"cell_A": [[0.0, 11.089, 0.0], [-9.736, -5.545, 0.0], [0.0, 0.0, 50.4]], "symbols": "O O Nb Nb O O O O O O Nb Nb O O O O Nb Nb O O O O O O Nb Nb O O O O Nb Nb O O O O O O Nb Nb O O O O Nb Nb O O O O O O Nb Nb O O O O Nb Nb O O O O O O Nb Nb O O O O Nb Nb O O O O O O Nb Nb O O O O Nb Nb O O O O O O Nb Nb O O O O Nb Nb O O O O O O Nb Nb O O O O Nb Nb O O O O O O Nb Nb O O O O Nb Nb O O O O O O Nb Nb O O O O Nb Nb O O O O O O Nb Nb O O O O Nb Nb O O O O O O Nb Nb O O Se Se Se P Mg Mg P Se Se Se Se Se Se P Mg Mg P Se Se Se Se Se Se P Mg Mg P Se Se Se Se Se Se P Mg Mg P Se Se Se Se Se Se P Mg Mg P Se Se Se Se Se Se P Mg Mg P Se Se Se Se Se Se P Mg Mg P Se Se Se Se Se Se P Mg Mg P Se Se Se Se Se Se P Mg Mg P Se Se Se", "substrate_atoms": 168, "positions_from_the_learned_potential_A": [[-4.73, 5.12, 6.68], [-0.14, 2.35, 6.67], [-3.79, 3.54, 7.47], [-1.09, 0.77, 7.47], [-2.54, 2.12, 7.46], [-2.33, 4.9, 7.46], [-0.51, 0.87, 9.26], [-4.36, 3.64, 9.27], [-2.15, 2.78, 10.6], [-2.72, 5.55, 10.6], [-1.18, 1.32, 11.0], [-3.68, 4.09, 11.0], [-0.35, 4.97, 11.81], [-4.52, 2.2, 11.81], [-2.08, 1.14, 12.9], [-2.79, 3.91, 12.9], [-1.26, 4.81, 13.72], [-3.61, 2.03, 13.72], [-0.28, 3.34, 14.1], [-4.59, 0.57, 14.1], [-2.92, 2.5, 15.44], [-1.95, 5.27, 15.44], [-4.59, 4.43, 16.78], [-0.28, 1.66, 16.78], [-3.61, 2.97, 17.16], [-1.26, 0.19, 17.16], [-2.79, 1.09, 17.97], [-2.08, 3.86, 17.97], [-4.52, 2.8, 19.07], [-0.35, 0.03, 19.07], [-3.68, 0.91, 19.86], [-1.18, 3.69, 19.89], [-2.72, 5.0, 20.27], [-2.15, 2.22, 20.26], [-0.58, 4.11, 21.67], [-4.33, 1.38, 21.61], [-2.33, 0.11, 23.4], [-2.57, 2.88, 23.55], [-1.09, 4.25, 23.48], [-3.8, 1.47, 23.41], [-0.14, 2.61, 24.26], [-4.72, 5.36, 24.19], [-4.73, -0.42, 6.68], [-0.14, 7.89, 6.67], [-3.79, -2.01, 7.47], [-1.09, 6.31, 7.47], [-2.54, 7.67, 7.46], [-2.33, -0.65, 7.46], [-0.51, 6.41, 9.26], [-4.36, -1.9, 9.27], [-2.15, 8.32, 10.6], [-2.72, 0.01, 10.6], [-1.18, 6.86, 11.0], [-3.68, -1.45, 11.0], [-0.35, 10.52, 11.81], [-4.52, 7.74, 11.81], [-2.08, 6.69, 12.9], [-2.79, 9.46, 12.9], [-1.26, 10.35, 13.72], [-3.61, 7.58, 13.72], [-0.28, 8.89, 14.1], [-4.59, 6.12, 14.1], [-2.92, 8.04, 15.44], [-1.95, -0.27, 15.44], [-4.59, -1.12, 16.78], [-0.28, 7.2, 16.78], [-3.61, 8.51, 17.16], [-1.26, 5.74, 17.16], [-2.79, 6.63, 17.97], [-2.08, 9.4, 17.97], [-4.52, 8.34, 19.07], [-0.35, 5.57, 19.07], [-3.68, 6.46, 19.88], [-1.19, 9.22, 19.87], [-2.71, -0.55, 20.27], [-2.16, 7.77, 20.27], [-0.52, 9.67, 21.61], [-4.32, 6.9, 21.64], [-2.31, 5.67, 23.5], [-2.58, 8.44, 23.49], [-1.08, 9.79, 23.4], [-3.8, 7.02, 23.44], [-0.16, 8.15, 24.17], [-4.72, -0.13, 24.2], [-9.59, -0.42, 6.68], [-5.01, 7.89, 6.67], [-8.66, -2.01, 7.47], [-5.95, 6.31, 7.47], [-7.41, -3.42, 7.46], [-7.2, -0.65, 7.46], [-5.38, 6.41, 9.26], [-9.22, -1.9, 9.27], [-7.02, -2.77, 10.6], [-7.58, 0.01, 10.6], [-6.05, 6.86, 11.0], [-8.55, -1.45, 11.0], [-5.22, -0.57, 11.81], [-9.38, -3.35, 11.81], [-6.95, 6.69, 12.9], [-7.65, -1.63, 12.9], [-6.13, -0.74, 13.72], [-8.48, -3.51, 13.72], [-5.14, -2.2, 14.1], [-9.46, -4.97, 14.1], [-7.79, -3.04, 15.44], [-6.82, -0.27, 15.44], [-9.46, -1.12, 16.78], [-5.14, 7.2, 16.78], [-8.48, -2.58, 17.16], [-6.13, 5.74, 17.16], [-7.65, 6.63, 17.97], [-6.95, -1.69, 17.97], [-9.38, -2.74, 19.08], [-5.22, 5.58, 19.07], [-8.56, -4.64, 19.87], [-6.06, -1.87, 19.86], [-7.59, -0.56, 20.28], [-7.02, -3.33, 20.28], [-5.34, -1.4, 21.59], [-9.25, -4.19, 21.61], [-7.19, 5.72, 23.42], [-7.45, -2.6, 23.3], [-5.95, -1.29, 23.35], [-8.65, -4.05, 23.38], [-5.09, 8.17, 24.2], [-9.51, -0.16, 24.19], [-9.59, 5.12, 6.68], [-5.01, 2.35, 6.67], [-8.66, 3.54, 7.47], [-5.95, 0.77, 7.47], [-7.41, 2.12, 7.46], [-7.2, 4.9, 7.46], [-5.38, 0.87, 9.26], [-9.22, 3.64, 9.27], [-7.02, 2.78, 10.6], [-7.58, 5.55, 10.6], [-6.05, 1.32, 11.0], [-8.55, 4.09, 11.0], [-5.22, 4.97, 11.81], [-9.38, 2.2, 11.81], [-6.95, 1.14, 12.9], [-7.65, 3.91, 12.9], [-6.13, 4.81, 13.72], [-8.48, 2.03, 13.72], [-5.14, 3.34, 14.1], [-9.46, 0.57, 14.1], [-7.79, 2.5, 15.44], [-6.82, 5.27, 15.44], [-9.46, 4.43, 16.78], [-5.14, 1.66, 16.78], [-8.48, 2.97, 17.16], [-6.13, 0.19, 17.16], [-7.65, 1.09, 17.97], [-6.95, 3.86, 17.97], [-9.39, 2.8, 19.07], [-5.22, 0.03, 19.07], [-8.55, 0.9, 19.86], [-6.06, 3.68, 19.86], [-7.59, 4.99, 20.27], [-7.02, 2.22, 20.28], [-5.38, 4.17, 21.59], [-9.26, 1.35, 21.59], [-7.16, 0.15, 23.32], [-7.48, 2.94, 23.31], [-5.98, 4.26, 23.36], [-8.65, 1.47, 23.36], [-5.13, 2.61, 24.11], [-9.57, 5.38, 24.19], [-2.13, -1.02, 43.73], [-5.32, 0.8, 43.73], [-2.14, 2.64, 43.72], [-3.2, 0.81, 43.13], [-9.69, -2.88, 42.03], [-3.21, 4.51, 42.01], [-3.21, 0.81, 40.92], [-4.28, 2.63, 40.32], [-1.09, 0.82, 40.32], [-4.26, -1.02, 40.32], [-2.16, 2.68, 37.05], [-8.59, -1.05, 37.05], [-8.66, -4.75, 37.05], [-3.23, 4.5, 36.45], [-3.23, 0.81, 35.35], [-9.72, -2.89, 35.33], [-9.72, 4.5, 34.24], [-1.06, 0.78, 33.64], [-4.35, -1.03, 33.64], [-4.29, 2.67, 33.64], [-8.64, -4.71, 30.31], [-2.07, 2.66, 30.4], [-8.66, -1.05, 30.31], [-9.72, -2.88, 29.72], [-9.73, 4.52, 28.62], [-3.24, 0.8, 28.74], [-0.03, 2.64, 27.51], [-1.12, 4.48, 26.97], [-7.64, -2.91, 26.89], [-1.12, 0.82, 26.98], [-5.38, 4.53, 43.73], [-8.57, -4.74, 43.73], [-5.39, -2.91, 43.72], [-6.45, 6.35, 43.13], [-3.2, 8.2, 42.03], [-6.45, -1.04, 42.01], [-6.45, 6.35, 40.92], [-7.52, -2.91, 40.32], [-4.33, 6.37, 40.32], [-7.51, 4.52, 40.32], [-5.41, -2.87, 37.05], [-2.1, -1.05, 37.05], [-2.17, 6.33, 37.05], [-6.47, -1.04, 36.45], [-6.47, 6.35, 35.35], [-3.23, 8.2, 35.33], [-3.23, 4.5, 34.24], [-4.3, 6.32, 33.64], [-7.6, 4.51, 33.64], [-7.53, -2.87, 33.64], [-2.14, 6.37, 30.41], [-5.38, -2.91, 30.39], [-2.17, -1.06, 30.44], [-3.24, 8.2, 29.86], [-3.25, 4.51, 28.73], [-6.48, 6.35, 28.59], [-3.23, 8.22, 27.67], [-4.28, -1.06, 27.04], [-1.15, 8.22, 26.99], [-4.25, 6.4, 27.01], [-8.62, -1.02, 43.73], [-2.08, 6.34, 43.73], [-8.63, 2.64, 43.72], [-9.69, 0.81, 43.13], [-6.45, 2.66, 42.03], [-9.7, 4.51, 42.01], [-9.7, 0.81, 40.92], [-1.03, 8.18, 40.32], [-7.58, 0.82, 40.32], [-1.02, 4.52, 40.32], [-8.65, 2.68, 37.05], [-5.35, 4.49, 37.05], [-5.41, 0.79, 37.05], [-9.72, 4.5, 36.45], [-9.72, 0.81, 35.35], [-6.47, 2.65, 35.33], [-6.47, -1.04, 34.24], [-7.55, 0.78, 33.64], [-1.11, 4.51, 33.64], [-1.04, 8.22, 33.64], [-5.46, 0.83, 30.38], [-8.62, 2.66, 30.32], [-5.47, 4.5, 30.36], [-6.5, 2.66, 29.75], [-6.48, -1.06, 28.62], [-9.73, 0.82, 28.6], [-6.45, 2.65, 27.53], [-7.5, 4.46, 26.87], [-4.3, 2.65, 27.07], [-7.52, 0.84, 26.9]], "relaxed_positions_A": [[-4.73, 5.12, 6.68], [-0.14, 2.35, 6.67], [-3.79, 3.54, 7.47], [-1.09, 0.77, 7.47], [-2.54, 2.12, 7.46], [-2.33, 4.9, 7.46], [-0.51, 0.87, 9.26], [-4.36, 3.64, 9.27], [-2.15, 2.78, 10.6], [-2.72, 5.55, 10.6], [-1.18, 1.32, 11.0], [-3.68, 4.09, 11.0], [-0.35, 4.97, 11.81], [-4.52, 2.2, 11.81], [-2.08, 1.14, 12.9], [-2.79, 3.91, 12.9], [-1.26, 4.81, 13.72], [-3.61, 2.03, 13.72], [-0.28, 3.34, 14.1], [-4.59, 0.57, 14.1], [-2.92, 2.5, 15.44], [-1.95, 5.27, 15.44], [-4.59, 4.43, 16.78], [-0.28, 1.66, 16.78], [-3.61, 2.97, 17.16], [-1.26, 0.19, 17.16], [-2.79, 1.09, 17.97], [-2.08, 3.86, 17.97], [-4.52, 2.8, 19.06], [-0.35, 0.03, 19.06], [-3.69, 0.92, 19.87], [-1.18, 3.7, 19.9], [-2.71, 5.0, 20.27], [-2.16, 2.23, 20.26], [-0.58, 4.12, 21.67], [-4.34, 1.39, 21.6], [-2.32, 0.14, 23.34], [-2.57, 2.91, 23.52], [-1.09, 4.26, 23.49], [-3.8, 1.49, 23.4], [-0.14, 2.63, 24.24], [-4.72, 5.38, 24.17], [-4.73, -0.42, 6.68], [-0.14, 7.89, 6.67], [-3.79, -2.01, 7.47], [-1.09, 6.31, 7.47], [-2.54, 7.67, 7.46], [-2.33, -0.65, 7.46], [-0.51, 6.41, 9.26], [-4.36, -1.9, 9.27], [-2.15, 8.32, 10.6], [-2.72, 0.01, 10.6], [-1.18, 6.86, 11.0], [-3.68, -1.45, 11.0], [-0.35, 10.52, 11.81], [-4.52, 7.74, 11.81], [-2.08, 6.69, 12.9], [-2.79, 9.46, 12.9], [-1.26, 10.35, 13.72], [-3.61, 7.58, 13.72], [-0.28, 8.89, 14.1], [-4.59, 6.12, 14.1], [-2.92, 8.04, 15.44], [-1.95, -0.27, 15.44], [-4.59, -1.12, 16.78], [-0.28, 7.2, 16.78], [-3.61, 8.51, 17.16], [-1.26, 5.74, 17.16], [-2.79, 6.63, 17.97], [-2.08, 9.4, 17.97], [-4.52, 8.34, 19.07], [-0.35, 5.57, 19.07], [-3.69, 6.47, 19.89], [-1.18, 9.24, 19.87], [-2.71, -0.54, 20.27], [-2.16, 7.77, 20.27], [-0.51, 9.68, 21.6], [-4.32, 6.91, 21.64], [-2.3, 5.7, 23.51], [-2.58, 8.46, 23.47], [-1.09, 9.81, 23.4], [-3.8, 7.04, 23.46], [-0.17, 8.16, 24.15], [-4.71, -0.12, 24.18], [-9.59, -0.42, 6.68], [-5.01, 7.89, 6.67], [-8.66, -2.01, 7.47], [-5.95, 6.31, 7.47], [-7.41, -3.42, 7.46], [-7.2, -0.65, 7.46], [-5.38, 6.41, 9.26], [-9.22, -1.9, 9.27], [-7.02, -2.77, 10.6], [-7.58, 0.01, 10.6], [-6.05, 6.86, 11.0], [-8.55, -1.45, 11.0], [-5.22, -0.57, 11.81], [-9.38, -3.35, 11.81], [-6.95, 6.69, 12.9], [-7.65, -1.63, 12.9], [-6.13, -0.74, 13.72], [-8.48, -3.51, 13.72], [-5.14, -2.2, 14.1], [-9.46, -4.97, 14.1], [-7.79, -3.04, 15.44], [-6.82, -0.27, 15.44], [-9.46, -1.12, 16.78], [-5.14, 7.2, 16.78], [-8.48, -2.58, 17.16], [-6.13, 5.74, 17.16], [-7.65, 6.63, 17.97], [-6.95, -1.69, 17.97], [-9.38, -2.74, 19.08], [-5.22, 5.58, 19.07], [-8.56, -4.62, 19.88], [-6.05, -1.85, 19.87], [-7.58, -0.55, 20.28], [-7.02, -3.32, 20.28], [-5.33, -1.4, 21.58], [-9.26, -4.18, 21.6], [-7.19, 5.73, 23.38], [-7.45, -2.59, 23.26], [-5.95, -1.27, 23.36], [-8.64, -4.03, 23.38], [-5.1, 8.18, 24.19], [-9.5, -0.15, 24.17], [-9.59, 5.12, 6.68], [-5.01, 2.35, 6.67], [-8.66, 3.54, 7.47], [-5.95, 0.77, 7.47], [-7.41, 2.12, 7.46], [-7.2, 4.9, 7.46], [-5.38, 0.87, 9.26], [-9.22, 3.64, 9.27], [-7.02, 2.78, 10.6], [-7.58, 5.55, 10.6], [-6.05, 1.32, 11.0], [-8.55, 4.09, 11.0], [-5.22, 4.97, 11.81], [-9.38, 2.2, 11.81], [-6.95, 1.14, 12.9], [-7.65, 3.91, 12.9], [-6.13, 4.81, 13.72], [-8.48, 2.03, 13.72], [-5.14, 3.34, 14.1], [-9.46, 0.57, 14.1], [-7.79, 2.5, 15.44], [-6.82, 5.27, 15.44], [-9.46, 4.43, 16.78], [-5.14, 1.66, 16.78], [-8.48, 2.97, 17.16], [-6.13, 0.19, 17.16], [-7.65, 1.09, 17.97], [-6.95, 3.86, 17.97], [-9.38, 2.8, 19.06], [-5.22, 0.03, 19.06], [-8.55, 0.92, 19.87], [-6.05, 3.69, 19.87], [-7.59, 5.0, 20.27], [-7.03, 2.23, 20.28], [-5.37, 4.17, 21.59], [-9.26, 1.35, 21.58], [-7.15, 0.17, 23.29], [-7.47, 2.95, 23.3], [-5.99, 4.27, 23.37], [-8.65, 1.49, 23.37], [-5.12, 2.63, 24.11], [-9.57, 5.39, 24.17], [-2.1, -1.0, 43.79], [-5.29, 0.82, 43.79], [-2.11, 2.65, 43.79], [-3.17, 0.82, 43.19], [-9.66, -2.87, 42.09], [-3.17, 4.52, 42.07], [-3.17, 0.82, 40.98], [-4.25, 2.65, 40.39], [-1.05, 0.84, 40.39], [-4.23, -1.01, 40.38], [-2.13, 2.69, 37.11], [-8.56, -1.04, 37.11], [-8.63, -4.74, 37.11], [-3.2, 4.52, 36.52], [-3.2, 0.82, 35.42], [-9.69, -2.88, 35.4], [-9.69, 4.52, 34.3], [-1.02, 0.79, 33.7], [-4.32, -1.02, 33.7], [-4.25, 2.69, 33.7], [-8.61, -4.69, 30.34], [-2.06, 2.66, 30.43], [-8.64, -1.04, 30.32], [-9.7, -2.87, 29.74], [-9.72, 4.53, 28.67], [-3.23, 0.81, 28.77], [-0.02, 2.65, 27.52], [-1.11, 4.48, 26.98], [-7.63, -2.9, 26.89], [-1.1, 0.82, 27.01], [-5.35, 4.54, 43.79], [-8.54, -4.73, 43.79], [-5.36, -2.89, 43.79], [-6.42, 6.37, 43.19], [-3.17, 8.22, 42.09], [-6.42, -1.02, 42.07], [-6.42, 6.37, 40.98], [-7.49, -2.9, 40.39], [-4.3, 6.38, 40.39], [-7.47, 4.54, 40.38], [-5.37, -2.85, 37.11], [-2.07, -1.04, 37.11], [-2.14, 6.35, 37.11], [-6.44, -1.03, 36.52], [-6.44, 6.37, 35.42], [-3.2, 8.21, 35.4], [-3.2, 4.52, 34.3], [-4.27, 6.34, 33.7], [-7.57, 4.53, 33.7], [-7.5, -2.86, 33.7], [-2.12, 6.39, 30.43], [-5.36, -2.91, 30.41], [-2.16, -1.05, 30.47], [-3.22, 8.21, 29.88], [-3.23, 4.52, 28.77], [-6.46, 6.36, 28.61], [-3.21, 8.23, 27.67], [-4.27, -1.05, 27.05], [-1.12, 8.25, 27.01], [-4.23, 6.4, 27.02], [-8.59, -1.0, 43.79], [-2.05, 6.36, 43.79], [-8.6, 2.65, 43.79], [-9.66, 0.82, 43.19], [-6.42, 2.68, 42.09], [-9.66, 4.52, 42.07], [-9.67, 0.82, 40.98], [-1.0, 8.19, 40.39], [-7.55, 0.84, 40.39], [-0.98, 4.54, 40.38], [-8.62, 2.69, 37.11], [-5.32, 4.51, 37.11], [-5.38, 0.81, 37.11], [-9.69, 4.52, 36.52], [-9.69, 0.82, 35.42], [-6.44, 2.67, 35.4], [-6.44, -1.03, 34.3], [-7.51, 0.79, 33.7], [-1.08, 4.53, 33.7], [-1.01, 8.23, 33.7], [-5.44, 0.84, 30.4], [-8.6, 2.66, 30.34], [-5.45, 4.51, 30.38], [-6.48, 2.66, 29.76], [-6.46, -1.05, 28.65], [-9.71, 0.83, 28.62], [-6.43, 2.66, 27.54], [-7.48, 4.47, 26.88], [-4.28, 2.66, 27.08], [-7.5, 0.84, 26.9]], "largest_force_eV_per_A": 0.064}, "notes_on_the_results": {"warnings": ["Alone, the slab of Nb₂O₅ has states deep in its gap, as a face that isn't fully reconstructed does. Its bare levels, the dipole and the work may therefore be far from a real surface's, and so may the line-up where the crystals hardly bond."]}, "run_times": ["structure search with the learned potential PET-MAD and D3 (258 atoms): 745 s on 16 vCPUs (AMD EPYC).", "r²SCAN+rVV10 potentials and edges of a bulk crystal in our DFT code, 2 runs (10 to 14 atoms): 7 to 8 s each on 16 vCPUs (AMD EPYC, Intel Xeon).", "HSE06 band edges of a bulk crystal in our DFT code, 2 runs (10 to 14 atoms): 19 s each on 16 vCPUs (Intel Xeon).", "r²SCAN+rVV10 relaxation of a slab in our DFT code, 3 runs (90 to 258 atoms): 67 to 1,712 s each on 16 vCPUs (AMD EPYC, Intel Xeon).", "r²SCAN+rVV10 single point of a slab in our DFT code, 3 runs (90 to 258 atoms): 43 to 554 s each on 16 vCPUs (Intel Xeon)."]}